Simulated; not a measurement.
{"formula": "Fr3WH7", "space_group": "Fmm2", "property": "Bader charges", "method": {"name": "r²SCAN, with Bader's analysis of the density", "program": "our DFT code", "known_error": "In our tests on over 100 crystals, our DFT code's and VASP's mean charges of an element differed by 0.01 e in the median, and by about 0.3 e at most, in perchlorates, where our DFT code's match a calculation with all the electrons."}, "notes": ["Sites are numbered by element in the order of the structure's list, and are given only where an element's atoms differ by 0.05 e or more.", "A Bader charge is not an oxidation state: in a salt it's usually smaller, and in an alloy it also counts how the atoms share the space.", "Our own script averages the atoms' charges, and gives any maximum of the density on a bond between two like atoms of a non-metal or metalloid to those atoms.", "The values leave out spin–orbit coupling.", "The remaining notes are on the crystal's structure and ground state.", "Nearly all the compounds of Fr from which the hull is built are copies of like elements' compounds, so a missing competing phase is likelier than usual.", "The magnetic orders were compared without spin–orbit coupling, which is strong on W, and can change which is lowest.", "r²SCAN can choose the wrong magnetic order, or give one to a crystal that really has none."], "caution": "The crystal's structure or ground state is in some doubt; see the notes after the results.", "values": {"mean_charges_e": {"Fr": 0.8, "W": 1.45, "H": -0.55}, "charges_of_unlike_sites_e": {"H1": -0.55, "H2": -0.61, "H3": -0.51, "H4": -0.53}, "mean_basin_volumes_Å3": {"Fr": 41.6, "W": 16.8, "H": 11.3}}, "structure": {"cell": {"a": 9.502, "b": 10.028, "c": 9.269}, "sites": [["Fr", "4a", 0, 0, 0], ["Fr", "8b", 0.25, 0.25, 0.2373], ["W", "4a", 0, 0, 0.4812], ["H", "4a", 0, 0, 0.677], ["H", "8c", 0, 0.1859, 0.4812], ["H", "8d", 0.1074, 0, 0.3239], ["H", "8d", 0.182, 0, 0.5367]], "relaxed_in": "r²SCAN", "starting_structure": "a guess, made by putting other elements into another crystal's structure, with its cell estimated from like compounds, by learned potentials and a fit to DFT's volumes"}, "ground_state": {"method": "r²SCAN", "program": "our DFT code", "energy_above_hull_meV_per_atom": 0, "magnetic_order": "antiferromagnetic"}, "notes_on_the_results": {"notes": ["The remaining notes are on the crystal's structure and ground state.", "Without a U, the gap in r²SCAN of a compound with moments on an open d shell can be several times too narrow."]}, "run_times": {"this_property": ["Our DFT code, r²SCAN single point with Bader charges (22 atoms, 96 k-points, spin-polarised): 46 s on 16 vCPUs (Intel Xeon)."]}}